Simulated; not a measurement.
{"formula": "CaSb3F15", "space_group": "P2_12_12_1", "property": "effective masses", "method": {"name": "r²SCAN without spin–orbit coupling or phonons, as the bare bands' conductivity masses, averaged over each edge's carriers at 300 K", "program": "The DFT code and BoltzTraP2 26.3.1", "known_error": "We have no test on bands as narrow as its holes', whose masses depend strongly on the functional, and whose real carriers often hop as small polarons, while in our tests the electrons' masses of 12 semiconductors were 8% off HSE06's."}, "notes": ["A carrier's mass is the harmonic mean over directions.", "The distance to the next band is the least at one k-point, among the states within 0.1 eV of the edge.", "A density-of-states mass gives the effective density of states at 300 K, and can lie under the conductivity mass where a band isn't parabolic.", "Coordinates of k are in the reciprocal axes of the conventional cell.", "The remaining notes are on the crystal's structure and ground state.", "The gap of a halide in r²SCAN is typically 25 to 35% too narrow, by our tests."], "values": {"electron_mass_mₑ": 2.8, "electron_masses_by_direction_mₑ": {"along b": 1.6, "along a": 3.0, "along c": 7.8}, "electron_density_of_states_mass_mₑ": 4.5, "effective_density_of_conduction_states_at_300_K_per_cm3": 2.4e+20, "conduction_bottom_at": "near k = (0.24, 0, 0)", "distance_to_the_next_conduction_band_eV": 0.0, "hole_mass_mₑ": 10, "hole_masses_by_direction_mₑ": {"along b": 4.9, "along c": 19, "along a": 23}, "hole_density_of_states_mass_mₑ": 8.4, "effective_density_of_valence_states_at_300_K_per_cm3": 6.1e+20, "valence_top_at": "near k = (0.24, 0, 0)", "distance_to_the_next_valence_band_eV": 0.0}, "structure": {"cell": {"a": 10.663, "b": 10.263, "c": 11.382}, "sites": [["Ca", "4a", 0.1147, 0.2502, 0.3865], ["Sb", "4a", 0.0084, 0.7171, 0.7599], ["Sb", "4a", 0.1916, 0.009, 0.1039], ["Sb", "4a", 0.1933, 0.4928, 0.0999], ["F", "4a", 0.0328, 0.5464, 0.8209], ["F", "4a", 0.0401, 0.5875, 0.0847], ["F", "4a", 0.0693, 0.874, 0.1228], ["F", "4a", 0.0438, 0.2723, 0.5818], ["F", "4a", 0.0932, 0.0773, 0.9829], ["F", "4a", 0.105, 0.1128, 0.2177], ["F", "4a", 0.1255, 0.3994, 0.2306], ["F", "4a", 0.133, 0.3641, 0.9996], ["F", "4a", 0.1517, 0.5969, 0.6154], ["F", "4a", 0.1837, 0.8647, 0.5844], ["F", "4a", 0.1772, 0.7654, 0.8109], ["F", "4a", 0.2237, 0.0998, 0.4934], ["F", "4a", 0.2362, 0.4135, 0.4708], ["F", "4a", 0.219, 0.0726, 0.7269], ["F", "4a", 0.2516, 0.3774, 0.7037]], "relaxed_in": "r²SCAN", "starting_structure": "a guess, made by putting other elements into another crystal's structure, and relaxing or resizing it with learned potentials"}, "ground_state": {"method": "r²SCAN", "program": "dft", "energy_above_hull_meV_per_atom": 0, "magnetic_order": "none"}, "run_times": {"this_property": ["r²SCAN single point with band energies, 9 runs (76 atoms, 8 k-points): from 26 s (bands at 1 k-point) to 20 min (bands at 231 k-points) on 16 vCPUs (Intel Xeon), summing to 79 min.", "BoltzTraP2, band interpolation and Boltzmann transport (76 atoms, 12 bands, 367 irreducible k-points): 9 s on 4 vCPUs (AMD EPYC).", "Together these used 21 vCPU-hours."]}}